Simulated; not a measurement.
{"material": "amorphous Si₅₁Al₃₉Ti₁₀ oxide", "family": "silicate, aluminate and oxynitride glasses", "design": {"Al": 39, "Mg": 0, "Sr": 0, "La": 0, "Y": 0, "Sc": 0, "Ta": 0, "Ti": 10, "nitrogen": 0}, "nominal_atomic_percent": {"Si": 18.18, "Al": 13.9, "Ti": 3.56, "O": 64.35}, "method": "One small cell of this glass, which a learned potential quenched from the melt. r²SCAN in the DFT code relaxed the atoms without spin, in a cell whose volume the potential had set, and HSE06 was run on the result. A gap lies between a cell's highest filled and lowest empty levels at Γ, so tail and defect states count. The formation energy is from the elements' crystals and O₂ and N₂ molecules, with no correction. The quench is many orders of magnitude faster than any real melt's, and the glass has no hydrogen or pores, so a deposited film may be denser or lighter. This composition may crystallise or unmix when it is really melted.", "check_against_measurements": "None of these values has been checked against measurements.", "atoms_in_the_cell": {"Al": 12, "O": 54, "Si": 15, "Ti": 3}, "shows_crystalline_order": false, "formation_energy_ev_per_atom": -2.975, "r2scan_gap_ev": 3.324, "hse06_gap_ev": 4.619, "relaxation": {"converged": true, "steps": 7, "energy_change_ev": -0.151, "largest_force_left_ev_per_angstrom": 0.053}, "structure_from_the_learned_potential": {"cubic_cell_side_angstrom": 10.538, "positions_angstrom": {"Al": [[8.832, 2.571, 3.597], [6.944, 6.688, 4.354], [6.898, 8.224, 1.985], [2.039, 4.527, 4.58], [7.681, 7.239, 9.09], [6.946, 1.017, 5.762], [9.514, 4.952, 9.61], [5.065, 4.703, 4.934], [10.433, 0.138, 9.697], [1.019, 10.294, 6.732], [2.318, 2.895, 7.491], [2.976, 8.215, 8.488]], "O": [[8.443, 6.913, 5.224], [2.32, 3.131, 1.069], [8.068, 10.368, 6.164], [1.318, 5.555, 3.408], [3.664, 4.301, 3.992], [1.268, 1.704, 6.677], [2.163, 9.448, 7.623], [7.219, 2.065, 4.275], [3.738, 7.028, 7.42], [2.268, 8.05, 2.699], [10.202, 4.871, 8.001], [1.027, 0.181, 4.885], [0.584, 6.888, 1.157], [1.542, 6.998, 9.067], [0.378, 9.074, 10.106], [9.476, 6.764, 9.756], [2.694, 0.809, 2.597], [5.399, 9.084, 1.508], [5.385, 8.777, 6.21], [10.465, 3.972, 0.102], [7.774, 4.965, 9.564], [0.846, 1.535, 10.004], [9.313, 1.195, 2.72], [6.346, 4.359, 1.09], [2.054, 4.348, 6.39], [1.696, 2.771, 4.16], [5.569, 3.567, 9.053], [10.097, 0.028, 7.911], [4.267, 8.734, 9.577], [3.595, 9.435, 4.33], [6.157, 8.22, 3.786], [5.262, 3.907, 6.403], [6.819, 7.894, 10.513], [8.499, 3.986, 2.653], [10.114, 8.825, 6.178], [0.517, 6.484, 6.079], [10.491, 7.68, 3.766], [9.846, 2.478, 5.009], [6.414, 4.909, 3.822], [8.325, 9.196, 2.246], [6.357, 10.471, 10.016], [5.511, 6.355, 5.507], [3.834, 2.162, 7.655], [6.402, 1.763, 7.174], [7.414, 6.532, 2.428], [8.366, 8.621, 8.261], [6.388, 6.896, 7.954], [0.418, 9.887, 2.167], [6.82, 0.962, 1.852], [1.903, 3.734, 8.966], [4.868, 2.266, 2.907], [7.501, 2.375, 10.274], [8.951, 0.269, 0.326], [5.835, 0.194, 4.437]], "Si": [[6.748, 3.828, 10.113], [0.75, 1.808, 5.095], [6.121, 1.356, 3.23], [0.369, 7.496, 10.206], [5.259, 7.252, 6.891], [1.238, 3.073, 10.342], [7.365, 0.885, 0.31], [8.975, 9.555, 7.167], [1.042, 6.985, 2.733], [5.568, 9.055, 10.446], [5.28, 2.839, 7.588], [9.427, 10.318, 2.01], [7.21, 4.887, 2.374], [5.13, 9.192, 4.65], [9.971, 7.412, 5.274]], "Ti": [[1.154, 5.611, 7.563], [1.996, 9.798, 3.248], [3.046, 2.57, 2.656]]}}, "structure_relaxed_by_dft": {"cubic_cell_side_angstrom": 10.538, "positions_angstrom": {"Al": [[8.83, 2.57, 3.589], [6.959, 6.689, 4.376], [6.868, 8.223, 1.999], [2.077, 4.511, 4.546], [7.679, 7.357, 9.113], [6.94, 1.013, 5.778], [9.501, 4.982, 9.613], [5.1, 4.721, 4.993], [10.406, 0.148, 9.685], [1.048, 10.311, 6.721], [2.324, 2.894, 7.455], [2.976, 8.226, 8.487]], "O": [[8.476, 6.927, 5.229], [2.301, 3.092, 1.032], [8.117, 10.387, 6.092], [1.273, 5.51, 3.389], [3.705, 4.415, 4.048], [1.295, 1.69, 6.624], [2.179, 9.456, 7.607], [7.204, 2.071, 4.278], [3.744, 7.031, 7.438], [2.277, 7.993, 2.681], [10.202, 4.961, 7.997], [1.025, 0.154, 4.841], [0.556, 6.879, 1.152], [1.506, 7.008, 9.06], [0.348, 9.086, 10.102], [9.43, 6.8, 9.763], [2.653, 0.718, 2.448], [5.366, 9.093, 1.547], [5.355, 8.793, 6.223], [10.479, 4.005, 0.084], [7.781, 4.898, 9.562], [0.814, 1.547, 9.967], [9.332, 1.179, 2.741], [6.352, 4.355, 1.103], [2.012, 4.326, 6.353], [1.766, 2.716, 4.1], [5.558, 3.519, 9.092], [10.111, 0.073, 7.884], [4.249, 8.74, 9.597], [3.586, 9.445, 4.298], [6.144, 8.207, 3.805], [5.308, 3.904, 6.451], [6.806, 7.938, 0.011], [8.505, 3.981, 2.634], [10.135, 8.84, 6.187], [0.569, 6.534, 6.095], [0.01, 7.704, 3.789], [9.893, 2.501, 4.975], [6.45, 4.916, 3.859], [8.312, 9.186, 2.272], [6.329, 10.475, 10.045], [5.563, 6.372, 5.563], [3.829, 2.142, 7.642], [6.405, 1.717, 7.218], [7.426, 6.529, 2.434], [8.353, 8.726, 8.266], [6.393, 6.962, 7.999], [0.408, 9.848, 2.182], [6.821, 0.974, 1.871], [1.885, 3.739, 8.92], [4.822, 2.215, 2.936], [7.519, 2.359, 10.299], [8.941, 0.256, 0.348], [5.836, 0.184, 4.458]], "Si": [[6.749, 3.796, 10.133], [0.779, 1.79, 5.045], [6.103, 1.341, 3.246], [0.343, 7.509, 10.2], [5.265, 7.274, 6.923], [1.224, 3.08, 10.294], [7.349, 0.872, 0.33], [8.998, 9.604, 7.146], [1.03, 6.948, 2.72], [5.533, 9.069, 10.486], [5.285, 2.811, 7.616], [9.415, 10.304, 2.021], [7.209, 4.888, 2.391], [5.111, 9.185, 4.659], [9.997, 7.432, 5.287]], "Ti": [[1.173, 5.627, 7.55], [1.973, 9.705, 3.238], [3.006, 2.419, 2.57]]}}, "run_times": ["a learned potential's quench at 7 K/ps in LAMMPS, 4 melts to a run, 4 runs (401 to 404 atoms): 4,588 to 4,713 s each on 4 vCPUs (AMD EPYC).", "a learned potential's quench of 6 small cells in LAMMPS (84 atoms): 274 s on 4 vCPUs (AMD EPYC).", "r²SCAN relaxation, 6 runs (79 to 84 atoms): 38 to 105 s each on 16 vCPUs (AMD EPYC).", "r²SCAN single point, 6 runs (79 to 84 atoms): 6 to 11 s each on 16 vCPUs (AMD EPYC).", "HSE06 single point, 6 runs (79 to 84 atoms): 13 to 35 s each on 16 vCPUs (AMD EPYC)."]}